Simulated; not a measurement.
{"formula": "RaYF5", "space_group": "C2/c", "property": "electric field gradients and quadrupole couplings", "method": {"name": "r²SCAN", "program": "dft", "known_error": "In our tests on 74 crystals, 83 quadrupole couplings of various elements lay typically 10% from the measured ones, and within 25% four times in five, though small ones can be far off."}, "notes": ["The gradients are for atoms at rest. Vzz is the tensor's principal value of largest size. A site's number counts its element's sites in the structure's order.", "We haven't compared a gradient at Ra with measurement, so the known error doesn't cover it.", "The values leave out spin–orbit coupling.", "The remaining notes are on the crystal's structure and ground state.", "Nearly all the compounds of Ra from which the hull is built are copies of like elements' compounds, so a missing competing phase is likelier than usual.", "The gap of a halide in r²SCAN is typically 25 to 35% too narrow, by our tests."], "caution": "Some of these results are doubtful; see the notes after them.", "structure": {"cell": {"a": 4.498, "b": 16.413, "c": 5.966, "beta": 92.36}, "sites": [["Ra", "4e", 0, 0.1709, 0.25], ["Y", "4e", 0, 0.4275, 0.25], ["F", "4e", 0, 0.885, 0.25], ["F", "8f", 0.0123, 0.3192, 0.0167], ["F", "8f", 0.2232, 0.4672, 0.5888]], "relaxed_in": "r²SCAN", "starting_structure": "a guess, made by putting other elements into another crystal's structure, with its cell estimated from like compounds, by learned potentials and a fit to DFT's volumes"}, "values": {"sites": {"Ra": {"Vzz_1e21_V_per_m2": 10.5, "asymmetry": 0.9}, "Y": {"Vzz_1e21_V_per_m2": -5.12, "asymmetry": 0.79}, "F1": {"Vzz_1e21_V_per_m2": 4.3, "asymmetry": 0.43, "Vzz_axis": "along a"}, "F2": {"Vzz_1e21_V_per_m2": 2.02, "asymmetry": 0.72, "Vzz_axis": "towards a neighbouring Y"}, "F3": {"Vzz_1e21_V_per_m2": 2.91, "asymmetry": 0.9, "Vzz_axis": "at 34° to its shortest bond (to Y)"}}}, "ground_state": {"method": "r²SCAN", "program": "dft", "energy_above_hull_meV_per_atom": 7, "magnetic_order": "none"}, "notes_on_the_results": {"notes": ["By Löwdin's projections, F1's p orbital along the axis of Vzz holds 1.84 electrons, and the two across it 1.90 each on average; F2's p orbital along the axis of Vzz holds 1.86 electrons, and the two across it 1.88 each on average; F3's p orbital along the axis of Vzz holds 1.85 electrons, and the two across it 1.89 each on average. These counts move charge from anions to cations, so they compare only between sites with like neighbours, and to about 0.03 electron. In our tests an imbalance of under 0.2 electron followed the gradient poorly.", "Where the asymmetry is near 1, Vzz's sign and axis say little."]}, "run_times": {"this_property": ["r²SCAN single point with electric field gradients (14 atoms, 200 k-points): 12 s on 16 vCPUs (Intel Xeon).", "r²SCAN single point (14 atoms, 200 k-points): 10 s on 16 vCPUs (Intel Xeon).", "Together these used 5.9 vCPU-minutes."]}}